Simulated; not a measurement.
{"formula": "BeS", "space_group": "P6_3mc", "property": "Raman spectrum", "method": {"name": "harmonic modes at Γ, from force constants, Born charges and Raman tensors by perturbation theory in r²SCAN, with Placzek's formula for a powder's areas at 532 nm and 300 K, off resonance", "program": "The DFT code, with our own scripts for the modes, their symmetries and their areas", "known_error": "In our tests on 40 insulators, half of 110 measured Raman lines were met within 1.4%, and nine in ten within 7%; the line of largest area was the one that is measured strongest in 8 of 10 crystals (whose spectra we took from memory), and no efficiency was set against a measured one."}, "notes": ["Strongest means of largest area. Widths aren't calculated, and a narrow line may stand taller.", "Only a few kinds of bond are examined in naming a mode's motion, so it may also stretch others.", "Polar modes are given at their transverse frequencies, with only the Raman area that is scattered within about 15 cm⁻¹ of those. Their longitudinal and oblique waves scatter at other frequencies, and are left out of the lines, the total and the shares.", "The remaining notes are on the crystal's structure and ground state.", "The gap in r²SCAN is typically 20 to 30% too narrow, by our tests."], "caution": "Some of these results are doubtful; see the notes after them.", "structure": {"cell": {"a": 3.442, "c": 39.393}, "sites": [["Be", "2a", 0, 0, 0], ["Be", "2a", 0, 0, 0.2141], ["Be", "2b", "1/3", "2/3", 0.0714], ["Be", "2b", "1/3", "2/3", 0.2855], ["Be", "2b", "1/3", "2/3", 0.4286], ["Be", "2b", "1/3", "2/3", 0.6428], ["Be", "2b", "1/3", "2/3", 0.857], ["S", "2a", 0, 0, 0.0535], ["S", "2a", 0, 0, 0.2677], ["S", "2b", "1/3", "2/3", 0.1249], ["S", "2b", "1/3", "2/3", 0.339], ["S", "2b", "1/3", "2/3", 0.4821], ["S", "2b", "1/3", "2/3", 0.6963], ["S", "2b", "1/3", "2/3", 0.9107]], "relaxed_in": "r²SCAN", "starting_structure": "a guess, made by putting other elements into another crystal's structure, and relaxing or resizing it with learned potentials"}, "values": {"lines_allowed_by_symmetry": 40, "strongest_line_cm-1": 562, "strongest_line_percent_of_area": 41, "strongest_line_efficiency_1e-9_per_cm_per_sr": 50, "total_efficiency_1e-9_per_cm_per_sr": 120, "lines": [{"frequency_cm-1": 42, "symmetry": "E2", "area_percent_of_strongest": null, "kinetic_energy_and_motion": "S 78%, Be 22%"}, {"frequency_cm-1": 43, "symmetry": "E2", "area_percent_of_strongest": null, "kinetic_energy_and_motion": "S 78%, Be 22%"}, {"frequency_cm-1": 81, "symmetry": "E1", "area_percent_of_strongest": "<1", "kinetic_energy_and_motion": "S 78%, Be 22%"}, {"frequency_cm-1": 82, "symmetry": "E1", "area_percent_of_strongest": "<1", "kinetic_energy_and_motion": "S 78%, Be 22%"}, {"frequency_cm-1": 114, "symmetry": "E2", "area_percent_of_strongest": "<1", "kinetic_energy_and_motion": "S 79%, Be 21%"}, {"frequency_cm-1": 115, "symmetry": "E2", "area_percent_of_strongest": "<1", "kinetic_energy_and_motion": "S 79%, Be 21%"}, {"frequency_cm-1": 139, "symmetry": "E1", "area_percent_of_strongest": "<1", "kinetic_energy_and_motion": "S 79%, Be 21%"}, {"frequency_cm-1": 140, "symmetry": "E1", "area_percent_of_strongest": "<1", "kinetic_energy_and_motion": "S 79%, Be 21%"}, {"frequency_cm-1": 156, "symmetry": "E2", "area_percent_of_strongest": "<1", "kinetic_energy_and_motion": "S 80%, Be 20%"}, {"frequency_cm-1": 157, "symmetry": "A1", "area_percent_of_strongest": "<1", "kinetic_energy_and_motion": "S 80%, Be 20%"}, {"frequency_cm-1": 157, "symmetry": "E2", "area_percent_of_strongest": "<1", "kinetic_energy_and_motion": "S 80%, Be 20%"}, {"frequency_cm-1": 158, "symmetry": "A1", "area_percent_of_strongest": "<1", "kinetic_energy_and_motion": "S 80%, Be 20%"}, {"frequency_cm-1": 166, "symmetry": "E1", "area_percent_of_strongest": "<1", "kinetic_energy_and_motion": "S 80%, Be 20%"}, {"frequency_cm-1": 167, "symmetry": "E1", "area_percent_of_strongest": "<1", "kinetic_energy_and_motion": "S 80%, Be 20%"}, {"frequency_cm-1": 170, "symmetry": "E2", "area_percent_of_strongest": "<1", "kinetic_energy_and_motion": "S 80%, Be 20%"}, {"frequency_cm-1": 288, "symmetry": "A1", "area_percent_of_strongest": "<1", "kinetic_energy_and_motion": "S 87%"}, {"frequency_cm-1": 289, "symmetry": "A1", "area_percent_of_strongest": "<1", "kinetic_energy_and_motion": "S 87%"}, {"frequency_cm-1": 367, "symmetry": "A1", "area_percent_of_strongest": "<1", "kinetic_energy_and_motion": "S 97%"}, {"frequency_cm-1": 368, "symmetry": "A1", "area_percent_of_strongest": "<1", "kinetic_energy_and_motion": "S 97%"}, {"frequency_cm-1": 538, "symmetry": "E1", "area_percent_of_strongest": "<1", "kinetic_energy_and_motion": "Be 80%, S 20%; stretches Be–S"}, {"frequency_cm-1": 538, "symmetry": "E2", "area_percent_of_strongest": 9, "kinetic_energy_and_motion": "Be 80%, S 20%; stretches Be–S"}, {"frequency_cm-1": 543, "symmetry": "E1", "area_percent_of_strongest": "<1", "kinetic_energy_and_motion": "Be 80%, S 20%; stretches Be–S"}, {"frequency_cm-1": 544, "symmetry": "E2", "area_percent_of_strongest": "<1", "kinetic_energy_and_motion": "Be 80%, S 20%; stretches Be–S"}, {"frequency_cm-1": 545, "symmetry": "E2", "area_percent_of_strongest": "<1", "kinetic_energy_and_motion": "Be 80%, S 20%; stretches Be–S"}, {"frequency_cm-1": 547, "symmetry": "E1", "area_percent_of_strongest": "<1", "kinetic_energy_and_motion": "Be 79%, S 21%; stretches Be–S"}, {"frequency_cm-1": 548, "symmetry": "E1", "area_percent_of_strongest": "<1", "kinetic_energy_and_motion": "Be 79%, S 21%; stretches Be–S"}, {"frequency_cm-1": 552, "symmetry": "E2", "area_percent_of_strongest": 9, "kinetic_energy_and_motion": "Be 79%, S 21%; stretches Be–S"}, {"frequency_cm-1": 553, "symmetry": "E2", "area_percent_of_strongest": "<1", "kinetic_energy_and_motion": "Be 79%, S 21%; stretches Be–S"}, {"frequency_cm-1": 557, "symmetry": "E1", "area_percent_of_strongest": "<1", "kinetic_energy_and_motion": "Be 78%, S 22%; stretches Be–S"}, {"frequency_cm-1": 558, "symmetry": "E1", "area_percent_of_strongest": "<1", "kinetic_energy_and_motion": "Be 78%, S 22%; stretches Be–S"}, {"frequency_cm-1": 562, "symmetry": "E2", "area_percent_of_strongest": "<1", "kinetic_energy_and_motion": "Be 78%, S 22%; stretches Be–S"}, {"frequency_cm-1": 562, "symmetry": "E2", "area_percent_of_strongest": 100, "kinetic_energy_and_motion": "Be 78%, S 22%; stretches Be–S"}, {"frequency_cm-1": 563, "symmetry": "A1", "area_percent_of_strongest": 66, "kinetic_energy_and_motion": "Be 78%, S 22%; stretches Be–S"}, {"frequency_cm-1": 564, "symmetry": "E1", "area_percent_of_strongest": 55, "kinetic_energy_and_motion": "Be 78%, S 22%; stretches Be–S"}, {"frequency_cm-1": 618, "symmetry": "A1", "area_percent_of_strongest": "<1", "kinetic_energy_and_motion": "Be 97%; stretches Be–S"}, {"frequency_cm-1": 621, "symmetry": "A1", "area_percent_of_strongest": "<1", "kinetic_energy_and_motion": "Be 97%; stretches Be–S"}, {"frequency_cm-1": 642, "symmetry": "A1", "area_percent_of_strongest": "<1", "kinetic_energy_and_motion": "Be 87%; stretches Be–S"}, {"frequency_cm-1": 644, "symmetry": "A1", "area_percent_of_strongest": "<1", "kinetic_energy_and_motion": "Be 87%; stretches Be–S"}, {"frequency_cm-1": 664, "symmetry": "A1", "area_percent_of_strongest": "<1", "kinetic_energy_and_motion": "Be 80%, S 20%; stretches Be–S"}, {"frequency_cm-1": 665, "symmetry": "A1", "area_percent_of_strongest": "<1", "kinetic_energy_and_motion": "Be 80%, S 20%; stretches Be–S"}], "optical_modes_by_where_symmetry_allows_them": {"Raman": "14E2", "Raman and infrared": "13A1 + 13E1", "neither Raman nor infrared": "14B1"}, "mean_electronic_permittivity": 4.95}, "ground_state": {"method": "r²SCAN", "program": "dft", "energy_above_hull_meV_per_atom": 0, "magnetic_order": "none"}, "notes_on_the_results": {"notes": ["Its lines under 50 cm⁻¹ aren't counted among the strongest, in the shares or in the efficiencies. They lie close to the laser's own line, and their areas go nearly as the inverse square of an unsure frequency. As calculated, and in percent of the strongest line above 50 cm⁻¹, those areas are under 1 at 42 and 2 at 43 cm⁻¹.", "The line at 563 cm⁻¹ is 66% as strong as the strongest, so the calculation's error could make them change places.", "A spectrum might not resolve the strongest and the lines at 562.0, 562.6 and 564.0 cm⁻¹. As one line, they would have an efficiency of 110 × 10⁻⁹ per cm and steradian, but only vibrations that symmetry makes equal count as one line here.", "For the three strongest lines above 50 cm⁻¹, the sites with at least 15% of the kinetic energy are: Be6 (23%), Be2 (19%) and Be3 (17%) in the E2 line at 562 cm⁻¹; none in the A1 line at 563 cm⁻¹; none in the E1 line at 564 cm⁻¹. An element's sites are numbered in the structure's order.", "A separate calculation of its harmonic spectrum, by frozen waves, found no imaginary mode at its own wavevectors."]}, "run_times": {"this_property": ["r²SCAN DFPT Γ-point phonons, permittivity and Born charges with their ground state (28 atoms, 49 k-points, further k-points of its own for the field's response): 84 s on 16 vCPUs (AMD EPYC).", "r²SCAN DFPT Raman tensors and χ⁽²⁾ with their ground state (28 atoms, 25 k-points, 100-point k-mesh for the density and further k-points of its own for the field's response): 2.4 min on 16 vCPUs (AMD EPYC).", "Together these used 61 vCPU-minutes."]}}